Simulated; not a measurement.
{"material": "P2₁/m PbTi₃O₇(100) on P2₁/m Bi₂In₄S₉(001)", "family": "junctions of semiconductors and insulators", "design": {"substrate": "Bi2In4S9", "film": "PbTi3O7", "fit": 1}, "method": "One abrupt interface between two stoichiometric slabs in vacuum, at 0 K, with the film strained to the substrate. Indices are on the axes of each space group's standard setting. Each crystal was relaxed beforehand in r²SCAN+rVV10 in VASP. The learned potential PET-MAD ranked its faces and endings, and with D3 chose the arrangement, and but for magnetic metals and some other magnets set the film's thinning and inner displacements and each slab's far face, which DFT holds as they are. r²SCAN+rVV10 in our DFT code (PAW, 480 eV, dipole correction) relaxed up to 6 Å on each side of the interface, and the same atoms of each slab alone, for up to three pairs of endings. The values are those of the pair with the highest work of separation less the cost of its two cuts, which is the potential's less what the bare slabs gain in DFT. Band edges are those of the unstrained bulk crystals in HSE06, plus any spin–orbit shift, lined up by the atoms' potentials in each slab's middle, and followed to the interface along any field there. The spin–orbit shifts of Bi₂In₄S₉ and PbTi₃O₇ are HSE06's own, on that build. They're how far the whole zone's edges move, against the mean potential, when the coupling is turned on.", "check_against_measurements": {"summary": "The valence offsets were compared with published measurements on 103 pairs, whatever face was measured, and the conduction offsets on 40, many of them derived from measured gaps. They were 0.91 and 0.93 eV off (root mean square). Half of the valence offsets were within 0.38 eV, but 19 missed by over 1 eV, and the worst by 3.9 eV. Sorted afterwards, those with a face that is said to be made neutral by a partly filled plane, or with a warning of a field, did no better than predicting no change, and those with a gap of over 6 eV were about 1.2 eV off. The work and the dipole are unchecked. About a fifth of the library was added after this comparison: most of its magnets, ordered alloys and semimetals, every crystal of over 24 atoms, and those with Pr, Nd or a noble gas.", "properties": {"valence offset": {"bar": "missed, with a mean error in a change of 0.92 eV, against a bar of 0.35 and 1.76 for predicting no change", "least_change_taken_as_resolved": "0.95 eV"}, "conduction offset": {"bar": "missed, with a mean error in a change of 0.70 eV, against a bar of 0.35 and 1.42 for predicting no change", "least_change_taken_as_resolved": "0.95 eV"}}}, "warnings": ["Only those faces of Bi₂In₄S₉ that have small cells were tried, so it may have one of lower energy.", "Nothing tests how far the two crystals would react in time, or whether this interface could be grown. Other faces, endings or oxygen contents can give very different values."], "caution": "Some of these results are doubtful; see the notes after them.", "substrate": {"formula": "Bi2In4S9", "space_group": "P2_1/m", "lattice_lengths_A": [11.127, 3.925, 16.244], "face": "(001)", "cells_in_the_ending": 1, "outer_planes_before_relaxing": "Bi, InS₂ at 0.3 Å, S at 0.7 Å, S at 2.6 Å", "on_the_relaxed_bare_face": "each element's outermost atom lies at a depth of 0.0 Å for S, 0.4 Å for Bi and 0.9 Å for In", "hse06_gap_eV": 2.17, "r2scan_rvv10_gap_without_spin_orbit_coupling_eV": 2.06, "spin_orbit_coupling_included": true, "bare_ionisation_energy_eV": 6.28, "bare_electron_affinity_eV": 4.11}, "film": {"formula": "PbTi3O7", "space_group": "P2_1/m", "lattice_lengths_A": [6.585, 3.808, 10.722], "face": "(100)", "cells_in_the_ending": 1, "outer_planes_before_relaxing": "PbO, O at 1.0 Å, TiO₂ at 1.6 Å, Ti at 2.0 Å (the cut goes through a plane of Pb₂O, and leaves it partly filled, with PbO)", "on_the_relaxed_bare_face": "each element's outermost atom lies at a depth of 0.0 Å for Pb, 0.2 Å for O and 1.8 Å for Ti", "note": "The lattice lengths are the unstrained crystal's, and the bare levels the strained film's.", "hse06_gap_eV": 3.26, "r2scan_rvv10_gap_without_spin_orbit_coupling_eV": 2.32, "spin_orbit_coupling_included": true, "bare_ionisation_energy_eV": 5.9, "bare_electron_affinity_eV": 2.64}, "fit": "1 cell of PbTi₃O₇(100) on 1 of Bi₂In₄S₉(001), with [010] along [010], in 43.7 Å² and 126 atoms; the film is strained by +3.8% and +3.1% in the plane and −2.5% along its normal", "values": {"valence_offset_eV": -0.84, "conduction_offset_eV": 0.25, "work_of_separation_J_per_m2": 0.89, "shortest_distance_across_A": 2.18, "interface_dipole_eV": -1.23, "alignment": "straddling (type I), with the lower conduction edge in Bi₂In₄S₉ and the higher valence edge in Bi₂In₄S₉"}, "standard_errors": {"work_of_separation_J_per_m2": 0.02, "valence_offset_eV": 0.31, "conduction_offset_eV": 0.31, "interface_dipole_eV": 0.23, "shortest_distance_across_A": 0.01}, "definitions": {"valence_offset_eV": "The film's valence edge less the substrate's.", "conduction_offset_eV": "The film's conduction edge less the substrate's.", "work_of_separation_J_per_m2": "The energy to part the interface into two relaxed slabs, with the film still strained.", "shortest_distance_across_A": "The shortest distance between an atom of the substrate and one of the film.", "interface_dipole_eV": "How far joining raises the film's levels against the substrate's, from where a common vacuum level puts them.", "standard_errors": "Rough allowances for tied endings, a field in a slab, charge in r²SCAN's bands or a semimetal's gap on the k-mesh. They aren't statistical, and leave out the method's own error."}, "search": ["the learned potential PET-MAD, with D3's dispersion, relaxed 48 placings of 3 pairs of endings, and has a work of separation of 0.91 J/m² for this one", "Bi₂In₄S₉ ends, before relaxing and in one cell of its face, in Bi, InS₂ at 0.3 Å, S at 0.7 Å, S at 2.6 Å", "PbTi₃O₇ ends, before relaxing and in one cell of its face, in PbO, O at 1.0 Å, TiO₂ at 1.6 Å, Ti at 2.0 Å (the cut goes through a plane of Pb₂O, and leaves it partly filled, with PbO)"], "other_endings": ["in the same DFT with Bi₂In₄S₉ ending in S, BiS at 0.4 Å, In at 0.8 Å, S at 1.8 Å, which ranks 0.00 J/m² behind: valence offset −0.21 eV, conduction offset +0.88 eV, dipole −0.76 eV and work of separation 0.86 J/m², with a bare ionisation energy of 6.45 eV for Bi₂In₄S₉ and O–In nearest across (its joined cell's furthest atom, of Pb, moved 0.93 Å)", "in the same DFT with Bi₂In₄S₉ ending in Bi, S at 0.3 Å, S at 2.6 Å, InS at 3.0 Å (the cut goes through a plane of InS₂, and leaves it partly filled, with S), which ranks 0.31 J/m² behind: valence offset −1.06 eV, conduction offset +0.03 eV, dipole +0.11 eV and work of separation 0.62 J/m², with a bare ionisation energy of 4.72 eV for Bi₂In₄S₉ and O–Bi nearest across (its joined cell's furthest atom, of Bi, moved 2.52 Å; less sure, for states deep in a bare slab's gap, a rearranged joined cell and a rearranged bare slab)", "another pair of endings ties with the first, in this ranking or in the potential's alone, so its values could have come first"], "bonding": "shortest distance across 2.18 Å (O–In, the film's atom first); contacts within 1.17 times their covalent radii and 0.7 Å of both atoms' shortest: O–In 2.3 per nm² at 2.18 Å, Pb–S 4.6 per nm² at 2.73–2.87 Å", "structure": {"cell_A": [[3.925, 0.0, 0.0], [0.0, 11.127, 0.0], [0.0, 0.0, 64.0]], "symbols": "In S S S In S In Bi S S S S Bi In S In S S S In Bi S S In S S In S S Bi In S S S In S In Bi S S S S Bi In S In S S S In Bi S S In S S In S S Bi Pb O O O Ti O Ti O O Ti O O Ti O O Ti O Ti O O O Pb Pb O O O Ti O Ti O O Ti O O Ti O O Ti O Ti O O O Pb Pb O O O Ti O Ti O O Ti O O Ti O O Ti O Ti O O O Pb", "substrate_atoms": 60, "positions_from_the_learned_potential_A": [[1.53, 2.41, 7.04], [2.25, 0.04, 6.59], [3.44, 3.93, 7.01], [0.83, 8.09, 8.35], [0.33, 10.59, 8.24], [0.98, 1.74, 9.38], [3.09, 3.48, 9.86], [2.8, 7.76, 10.19], [2.9, 10.3, 10.42], [1.1, 5.03, 10.55], [2.94, 2.37, 12.16], [0.98, 8.26, 12.51], [0.98, 10.91, 12.68], [0.98, 3.94, 12.99], [2.94, 5.41, 14.01], [2.94, 7.96, 14.4], [2.94, 10.6, 14.48], [0.98, 2.64, 15.34], [0.98, 7.98, 16.01], [2.94, 3.93, 16.12], [0.98, 10.96, 17.88], [2.94, 5.21, 18.21], [2.94, 1.67, 18.22], [0.98, 6.85, 18.25], [2.94, 8.85, 18.6], [0.98, 10.97, 20.47], [2.94, 1.84, 20.82], [0.98, 7.02, 20.84], [0.98, 3.49, 20.86], [2.94, 8.86, 21.19], [0.98, 4.77, 22.94], [2.94, 0.72, 23.06], [2.94, 6.06, 23.73], [0.98, 9.23, 24.59], [0.98, 0.73, 24.67], [0.98, 3.29, 25.06], [2.94, 4.76, 26.08], [2.94, 8.91, 26.39], [2.94, 0.43, 26.56], [0.98, 6.32, 26.9], [2.94, 3.59, 28.36], [0.98, 9.48, 28.7], [0.98, 1.0, 28.88], [0.98, 5.15, 29.19], [2.94, 6.63, 30.21], [2.94, 9.18, 30.6], [2.94, 0.69, 30.68], [0.98, 3.85, 31.53], [0.98, 9.19, 32.2], [2.94, 5.14, 32.32], [0.97, 0.69, 34.28], [2.95, 6.38, 34.39], [2.94, 2.47, 34.13], [0.99, 8.0, 34.45], [2.94, 9.82, 35.07], [0.96, 0.98, 37.01], [2.95, 3.0, 36.66], [0.98, 7.96, 37.12], [0.99, 4.51, 36.25], [2.96, 9.68, 37.7], [3.29, 1.57, 57.41], [0.86, 3.31, 57.13], [1.01, 0.41, 56.5], [2.96, 8.27, 55.8], [2.94, 6.52, 55.54], [0.96, 6.04, 55.89], [0.96, 4.07, 55.56], [2.92, 4.43, 55.25], [0.98, 2.29, 54.68], [1.03, 0.28, 54.69], [2.96, 11.06, 54.57], [1.0, 9.48, 54.24], [2.95, 9.21, 54.14], [2.94, 6.73, 53.76], [0.96, 4.57, 53.32], [2.92, 4.89, 53.01], [2.94, 2.95, 52.74], [0.95, 2.57, 52.76], [0.98, 0.74, 52.7], [2.97, 9.19, 52.26], [2.92, 5.46, 51.36], [0.95, 7.99, 51.15], [2.94, 0.13, 51.07], [0.99, 2.66, 50.85], [0.96, 10.07, 50.06], [2.98, 7.37, 49.52], [3.02, 5.52, 49.43], [0.96, 5.12, 49.43], [0.99, 3.1, 49.15], [2.94, 3.52, 48.85], [0.99, 1.26, 48.4], [1.0, 10.29, 48.22], [2.93, 9.94, 48.1], [0.99, 8.34, 47.76], [2.87, 7.99, 47.64], [2.92, 5.88, 47.46], [0.97, 3.63, 47.01], [2.92, 4.05, 46.7], [2.95, 2.03, 46.42], [0.89, 1.63, 46.42], [0.95, 10.91, 46.33], [2.96, 8.2, 45.79], [2.92, 4.48, 45.01], [0.95, 7.02, 44.79], [2.94, 10.28, 44.72], [0.99, 1.69, 44.49], [0.97, 9.11, 43.63], [2.95, 6.43, 43.18], [2.94, 4.62, 43.09], [0.98, 4.18, 43.11], [0.98, 2.25, 42.85], [2.94, 2.56, 42.54], [0.98, 0.33, 42.03], [0.98, 9.24, 41.79], [2.94, 8.99, 41.64], [0.98, 7.37, 41.39], [2.94, 7.04, 41.19], [2.93, 4.89, 41.15], [0.98, 2.69, 40.67], [2.94, 3.07, 40.39], [2.94, 1.08, 39.98], [0.98, 0.64, 40.25], [0.98, 10.03, 39.88], [2.94, 7.02, 39.45], [2.94, 3.61, 38.73], [0.99, 5.59, 38.75]], "relaxed_positions_A": [[1.53, 2.41, 7.04], [2.25, 0.04, 6.59], [3.44, 3.93, 7.01], [0.83, 8.09, 8.35], [0.33, 10.59, 8.24], [0.98, 1.74, 9.38], [3.09, 3.48, 9.86], [2.8, 7.76, 10.19], [2.9, 10.3, 10.42], [1.1, 5.03, 10.55], [2.94, 2.37, 12.16], [0.98, 8.26, 12.51], [0.98, 10.91, 12.68], [0.98, 3.94, 12.99], [2.94, 5.41, 14.01], [2.94, 7.96, 14.4], [2.94, 10.6, 14.48], [0.98, 2.64, 15.34], [0.98, 7.98, 16.01], [2.94, 3.93, 16.12], [0.98, 10.96, 17.88], [2.94, 5.21, 18.21], [2.94, 1.67, 18.22], [0.98, 6.85, 18.25], [2.94, 8.85, 18.6], [0.98, 10.97, 20.47], [2.94, 1.84, 20.82], [0.98, 7.02, 20.84], [0.98, 3.49, 20.86], [2.94, 8.86, 21.19], [0.98, 4.77, 22.94], [2.94, 0.72, 23.06], [2.94, 6.06, 23.73], [0.98, 9.23, 24.59], [0.98, 0.73, 24.67], [0.98, 3.29, 25.06], [2.94, 4.76, 26.08], [2.94, 8.91, 26.39], [2.94, 0.43, 26.56], [0.98, 6.32, 26.9], [2.94, 3.59, 28.36], [0.98, 9.48, 28.7], [0.98, 1.0, 28.88], [0.98, 5.15, 29.19], [2.94, 6.63, 30.21], [2.94, 9.18, 30.6], [2.94, 0.69, 30.68], [0.98, 3.85, 31.53], [0.98, 9.19, 32.2], [2.94, 5.14, 32.32], [0.98, 0.68, 34.32], [2.94, 6.38, 34.4], [2.94, 2.44, 34.13], [0.98, 7.99, 34.43], [2.94, 9.8, 35.12], [0.98, 0.99, 37.05], [2.94, 2.97, 36.68], [0.98, 7.91, 37.13], [0.98, 4.49, 36.27], [2.95, 9.6, 37.74], [3.29, 1.57, 57.43], [0.86, 3.31, 57.15], [1.01, 0.41, 56.52], [2.96, 8.27, 55.82], [2.94, 6.52, 55.56], [0.97, 6.04, 55.92], [0.96, 4.07, 55.58], [2.92, 4.42, 55.27], [0.98, 2.29, 54.7], [1.03, 0.28, 54.72], [2.97, 11.06, 54.59], [1.01, 9.47, 54.26], [2.96, 9.2, 54.16], [2.94, 6.72, 53.78], [0.96, 4.57, 53.34], [2.92, 4.89, 53.03], [2.94, 2.95, 52.76], [0.95, 2.56, 52.78], [0.98, 0.73, 52.72], [2.97, 9.19, 52.28], [2.92, 5.45, 51.38], [0.95, 7.98, 51.17], [2.94, 0.13, 51.1], [0.99, 2.66, 50.87], [0.97, 10.06, 50.08], [2.98, 7.37, 49.54], [3.03, 5.52, 49.45], [0.96, 5.11, 49.46], [0.99, 3.1, 49.17], [2.94, 3.51, 48.87], [0.99, 1.26, 48.42], [1.0, 10.29, 48.24], [2.93, 9.93, 48.12], [0.99, 8.34, 47.78], [2.87, 7.99, 47.66], [2.92, 5.88, 47.48], [0.97, 3.62, 47.03], [2.93, 4.04, 46.72], [2.95, 2.03, 46.44], [0.89, 1.62, 46.44], [0.95, 10.9, 46.36], [2.96, 8.2, 45.81], [2.92, 4.48, 45.03], [0.95, 7.01, 44.81], [2.94, 10.28, 44.74], [0.99, 1.69, 44.51], [0.97, 9.12, 43.67], [2.95, 6.42, 43.21], [2.95, 4.61, 43.09], [0.98, 4.17, 43.12], [0.98, 2.24, 42.86], [2.94, 2.54, 42.56], [0.98, 0.34, 42.05], [0.98, 9.23, 41.82], [2.94, 8.98, 41.68], [0.98, 7.37, 41.43], [2.94, 7.03, 41.22], [2.93, 4.87, 41.18], [0.98, 2.68, 40.69], [2.94, 3.05, 40.39], [2.94, 1.08, 40.01], [0.98, 0.63, 40.26], [0.98, 10.01, 39.92], [2.94, 7.0, 39.48], [2.94, 3.63, 38.76], [0.98, 5.56, 38.78]], "largest_force_eV_per_A": 0.056}, "notes_on_the_results": {"warnings": ["PbTi₃O₇'s bare levels, and so the dipole, are those of its partly filled plane, and may be far from a real surface's. So may the line-up, where the crystals hardly bond.", "The comparison with measurements had no search of the whole zone, and took every spin–orbit shift from r²SCAN, so it doesn't test how the edges of Bi₂In₄S₉ and PbTi₃O₇ are found here."]}, "run_times": ["structure search with the learned potential PET-MAD and D3 (126 atoms): 433 s on 16 vCPUs (AMD EPYC).", "r²SCAN+rVV10 potentials and edges of a bulk crystal in our DFT code, 2 runs (22 to 30 atoms): 18 to 28 s each on 16 vCPUs (AMD EPYC).", "HSE06 band edges of a bulk crystal in our DFT code, 2 runs (22 to 30 atoms): 10 to 12 s each on 60 vCPUs (AMD EPYC).", "r²SCAN+rVV10 relaxation of a slab in our DFT code, 7 runs (60 to 126 atoms): 50 to 438 s each on 16 vCPUs (AMD EPYC, Intel Xeon).", "r²SCAN+rVV10 single point of a slab in our DFT code, 7 runs (60 to 126 atoms): 22 to 148 s each on 16 vCPUs (AMD EPYC, Intel Xeon).", "HSE06 band edges of Bi₂In₄S₉, at listed points and over the zone, in our DFT code (30 atoms): 33 s on 16 vCPUs (AMD EPYC).", "HSE06 band edges of Bi₂In₄S₉ over the zone, without and with spin–orbit coupling, each started from r²SCAN, in our DFT code (30 atoms): 1,197 s on 16 vCPUs (Intel Xeon).", "HSE06 band edges of PbTi₃O₇, at listed points and over the zone, in our DFT code (22 atoms): 24 s on 16 vCPUs (AMD EPYC).", "HSE06 band edges of PbTi₃O₇ over the zone, without and with spin–orbit coupling, each started from r²SCAN, in our DFT code (22 atoms): 172 s on 16 vCPUs (Intel Xeon)."]}